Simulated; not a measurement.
{"formula": "Mg2(AsO4)F", "space_group": "Cc", "property": "elastic stiffness", "method": {"name": "r²SCAN, from the stresses under strains of about 1% with the atoms relaxed, at 0 K", "program": "dft", "known_error": "In our tests of r²SCAN on semiconductors and insulators without moments, the bulk modulus was typically 6% from the measured one (167 crystals), and the shear modulus 4%, mostly too high (57)."}, "notes": ["The constants are the independent ones, in Voigt's notation, with x along a and y in the plane of a and b.", "The first three moduli are a polycrystal's, as Hill's means of Reuss's and Voigt's bounds, and they give the sound speeds and the Debye temperature. The hydrostatic bulk modulus is a single crystal's, in the limit of zero pressure. The minimum conductivity is Cahill's estimate of what vibrations alone would carry in the same solid fully disordered, at high temperature, and isn't the crystal's.", "An elastically stable crystal can still have unstable vibrations.", "The remaining notes are on the crystal's structure and ground state.", "The gap in r²SCAN is typically 20 to 30% too narrow, by our tests."], "values": {"bulk_modulus_GPa": 110, "shear_modulus_GPa": 55.0, "young_modulus_GPa": 141, "poisson_ratio": 0.29, "elastically_stable": true, "elastic_constants_GPa": {"C11": 161, "C12": 64.2, "C13": 84.5, "C22": 209, "C23": 63.3, "C33": 199, "C44": 59.1, "C55": 58.9, "C66": 43.7, "C15": 3.7, "C25": 4.7, "C35": 15.5, "C46": 3.8}, "density_g_per_cm3": 3.68, "hydrostatic_bulk_modulus_GPa": 109, "bulk_modulus_bounds_GPa": [109, 110], "shear_modulus_bounds_GPa": [53.7, 56.2], "universal_anisotropy_index": 0.25, "bulk_over_shear_modulus": 1.99, "young_moduli_along_x_y_z_GPa": [118, 178, 147], "linear_compressibilities_along_x_y_z_per_TPa": [3.7, 2.87, 2.63], "longitudinal_sound_speed_km_per_s": 7.05, "transverse_sound_speed_km_per_s": 3.87, "mean_sound_speed_km_per_s": 4.31, "debye_temperature_K": 566, "minimum_lattice_thermal_conductivity_W_per_m_K": 1.6}, "structure": {"cell": {"a": 12.986, "b": 6.497, "c": 9.868, "beta": 116.37}, "sites": [["Mg", "4a", 0, 0.1089, 0], ["Mg", "4a", 0.0879, 0.2513, 0.344], ["Mg", "4a", 0.2034, 0.2909, 0.8787], ["Mg", "4a", 0.3091, 0.1168, 0.2389], ["As", "4a", 0.3185, 0.3903, 0.6727], ["As", "4a", 0.4697, 0.1002, 0.058], ["O", "4a", 0.0142, 0.1993, 0.4907], ["O", "4a", 0.0681, 0.4585, 0.7333], ["O", "4a", 0.2144, 0.4453, 0.4985], ["O", "4a", 0.2738, 0.1883, 0.7412], ["O", "4a", 0.3411, 0.4188, 0.2981], ["O", "4a", 0.3425, 0.1556, 0.0604], ["O", "4a", 0.4403, 0.3374, 0.6604], ["O", "4a", 0.452, 0.0942, 0.4368], ["F", "4a", 0.1111, 0.0734, 0.9058], ["F", "4a", 0.1495, 0.1596, 0.1987]], "relaxed_in": "r²SCAN", "starting_structure": "a guess, made by putting other elements into another crystal's structure, and relaxing or resizing it with learned potentials"}, "ground_state": {"method": "r²SCAN", "program": "dft", "energy_above_hull_meV_per_atom": 0, "magnetic_order": "none"}, "run_times": {"this_property": ["r²SCAN relaxation in a fixed cell for the elastic constants, 9 runs (32 atoms, 60 k-points): from 22 s (2 steps) to 57 s (5 steps) on 16 vCPUs (AMD EPYC), summing to 6.3 min."]}}